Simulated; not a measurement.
{"material": "P4/mmm TiAlN₂(001) [rock salt (100)] on F-43m InAs(110)", "family": "metals on semiconductors and insulators", "design": {"substrate": "InAs", "film": "TiAlN2", "fit": 1}, "method": "One abrupt interface between two stoichiometric slabs in vacuum, at 0 K, with the film strained to the substrate. Indices are on the axes of each space group's standard setting. Each crystal was relaxed beforehand in r²SCAN+rVV10 in VASP. The learned potential PET-MAD ranked its faces and endings, and with D3 chose the arrangement, and but for magnetic metals and some other magnets set the film's thinning and inner displacements and each slab's far face, which DFT holds as they are. r²SCAN+rVV10 in our DFT code (PAW, 480 eV, dipole correction) relaxed up to 6 Å on each side of the interface, and the same atoms of each slab alone, for up to three pairs of endings. The values are those of the pair with the highest work of separation less the cost of its two cuts, which is the potential's less what the bare slabs gain in DFT. Band edges are those of the unstrained bulk crystals in HSE06, plus any spin–orbit shift from r²SCAN in VASP, lined up by the atoms' potentials in each slab's middle, and followed to the interface along any field there.", "check_against_measurements": {"summary": "The barriers were compared with published measurements on 249 pairs, whatever face was measured and with a pair's two barriers related by its measured gap, and were 0.45 eV off for electrons and 0.53 for holes (root mean square), with the largest misses on wide gaps. Their differences between two substrates under one metal beat predicting none, though for electrons only narrowly without the gaps of over 5 eV, but those between two metals on one substrate didn't: they were 0.44 eV off against 0.38, though 70% of those measured at 0.2 eV or more had the right sign. The works were compared with those of 62 pairs, mostly from liquid drops on ceramics or glass and then raised by 28% (the median by which the solid metals' calculated surface energies exceed their liquids' measured surface tensions), and were 0.76 J/m² too high on average, most of all on nitrides, SiC and diamond, and their differences were worse than predicting none (1.04 against 0.54 J/m²). The dipole is unchecked. Where two metals' barriers were calculated to differ by 0.65 eV or more, the measured difference was typically a third of that, so a ranking of metals is the calculation's, and may not hold in real contacts. The 25 electron barriers that were calculated at 0.6 eV or less, with 1.5 eV or more for holes, were 0.5 eV too low on average. About a fifth of the library was added after this comparison: most of its magnets, ordered alloys and semimetals, every crystal of over 24 atoms, and those with Pr, Nd or a noble gas. Eleven electron barriers with those metals, seven of them Cr's, were then 0.77 eV off, or 0.43 without Cr on BN, which was 2.2 eV too low. Three more were stopped unfinished.", "properties": {"electron barrier": {"bar": "missed, with an error in a change of substrate of 0.63 eV, against a bar of 0.40 and 1.31 for predicting no change", "least_change_taken_as_resolved": "0.65 eV"}, "hole barrier": {"bar": "missed, with an error in a change of substrate of 0.80 eV, against a bar of 0.40 and 1.71 for predicting no change", "least_change_taken_as_resolved": "0.8 eV"}}, "failed": {"a barrier's change between two metals on one substrate": "an error of 0.44 eV, against a bar of 0.40 and 0.38 for predicting no change", "work of separation": "an error in a change of 1.04 J/m², against a bar of 0.45 and 0.54 for predicting no change"}}, "known_limit": "Against measurements of liquid metals on crystals with a gap, this method's works of separation did worse than predicting no change. They are those of ideal, clean faces, and can be many times the measured ones, above all on diamond, SiC and nitrides. Our DFT code often warns that a k-mesh, which is shifted off Γ, lacks the crystal's symmetry. For 107 bulk crystals with that warning, the HSE06 gaps were within 0.1 eV of VASP's. Its effect on the slabs is untested.", "warnings": ["Under this face, TiAlN₂'s ordered cell has planes with unlike shares of Al and Ti, where a random alloy's are alike. So its bare levels and the values belong to this ordering and ending, and needn't be the alloy's.", "TiAlN₂ is a small ordered cell, which stands for a crystal whose mixed atoms are usually disordered.", "Nothing tests how far the two crystals would react in time, or whether this interface could be grown. Other faces, endings or oxygen contents can give very different values."], "caution": "Some of these results are doubtful; see the notes after them.", "substrate": {"formula": "InAs", "space_group": "F-43m", "lattice_lengths_A": [6.088, 6.088, 6.088], "face": "(110)", "cells_in_the_ending": 1, "outer_planes_before_relaxing": "InAs, InAs at 2.2 Å", "on_the_relaxed_bare_face": "each element's outermost atom lies at a depth of 0.0 Å for As and 0.7 Å for In", "hse06_gap_eV": 0.29, "r2scan_rvv10_gap_without_spin_orbit_coupling_eV": 0.12, "spin_orbit_coupling_included": true, "bare_ionisation_energy_eV": 5.13, "bare_electron_affinity_eV": 4.84}, "film": {"formula": "TiAlN2", "space_group": "P4/mmm", "lattice_lengths_A": [2.923, 2.923, 4.207], "face": "(001)", "cells_in_the_ending": 1, "outer_planes_before_relaxing": "TiN, AlN at 2.1 Å", "on_the_relaxed_bare_face": "each element's outermost atom lies at a depth of 0.0 Å for N, 0.0 Å for Ti and 2.1 Å for Al", "note": "The lattice lengths are the unstrained crystal's, and the bare levels the strained film's.", "bare_work_function_eV": 1.72}, "fit": "6 cells of TiAlN₂(001) on 2 of InAs(110), with [100] along [001], in 52.4 Å² and 116 atoms; the film is strained by +4.1% and −1.8% in the plane and −0.6% along its normal", "values": {"electron_barrier_eV": -0.41, "hole_barrier_eV": 0.7, "work_of_separation_J_per_m2": 1.19, "shortest_distance_across_A": 2.71, "interface_dipole_eV": -2.71}, "standard_errors": {"electron_barrier_eV": 0.41, "hole_barrier_eV": 0.41, "interface_dipole_eV": 0.41}, "definitions": {"electron_barrier_eV": "The substrate's conduction edge less the Fermi level.", "hole_barrier_eV": "The Fermi level less the substrate's valence edge.", "work_of_separation_J_per_m2": "The energy to part the interface into two relaxed slabs, with the film still strained.", "shortest_distance_across_A": "The shortest distance between an atom of the substrate and one of the film.", "interface_dipole_eV": "How far joining raises the film's levels against the substrate's, from where a common vacuum level puts them.", "standard_errors": "Rough allowances for tied endings, a field in a slab, charge in r²SCAN's bands or a semimetal's gap on the k-mesh. They aren't statistical, and leave out the method's own error."}, "search": ["the learned potential PET-MAD, with D3's dispersion, relaxed 32 placings of 2 pairs of endings, and has a work of separation of 1.13 J/m² for this one", "InAs ends, before relaxing and in one cell of its face, in InAs, InAs at 2.2 Å", "TiAlN₂ ends, before relaxing and in one cell of its face, in TiN, AlN at 2.1 Å", "TiAlN₂'s indices are on its ordered cell's axes, and its (001) is the (100) face of its parent rock salt"], "other_endings": ["in the same DFT with TiAlN₂ ending in AlN, TiN at 2.1 Å, which ranks 0.24 J/m² behind: electron barrier −0.45 eV, hole barrier 0.74 eV, dipole −1.70 eV and work of separation 0.95 J/m², with a bare work function of 2.69 eV for TiAlN₂ and Al–As nearest across (its joined cell's furthest atom, of In, moved 0.65 Å; less sure, for charge in r²SCAN's own bands and a negative barrier)"], "bonding": "shortest distance across 2.71 Å (Ti–As, the film's atom first); contacts within 1.17 times their covalent radii and 0.7 Å of both atoms' shortest: Ti–As 3.8 per nm² at 2.71 Å, Ti–In 3.8 per nm² at 2.84–3.51 Å", "structure": {"cell_A": [[0.0, 6.088, 0.0], [-8.609, 0.0, 0.0], [0.0, 0.0, 48.0]], "symbols": "In As In As In As In As In As In As In As In As In As In As In As In As In As In As In As In As In As In As In As In As In As In As Al N Ti N Al N Ti N Al N Ti N Al N Ti N Al N Ti N Al N Ti N Al N Ti N Al N Ti N Al N Ti N Al N Ti N Al N Ti N Al N Ti N Al N Ti N Al N Ti N Al N Ti N Al N Ti N Al N Ti N Al N Ti N", "substrate_atoms": 44, "positions_from_the_learned_potential_A": [[-4.3, 0.43, 7.24], [-2.15, 1.72, 6.51], [-2.14, 3.03, 8.82], [-4.3, 4.55, 8.95], [-4.3, 0.02, 11.1], [-2.15, 1.55, 11.04], [-2.15, 3.04, 13.22], [-4.3, 4.57, 13.22], [-0.0, 6.09, 15.37], [-2.15, 1.52, 15.37], [-2.15, 3.04, 17.52], [-0.0, 4.57, 17.52], [-4.3, 0.0, 19.67], [-2.15, 1.52, 19.67], [-2.15, 3.04, 21.82], [-4.3, 4.57, 21.82], [-4.32, 0.04, 23.92], [-2.16, 1.55, 24.01], [-2.22, 3.07, 26.16], [-4.33, 4.61, 26.06], [-4.33, 5.82, 28.38], [-2.24, 1.61, 28.39], [-8.61, 0.43, 7.24], [-6.45, 1.72, 6.51], [-6.45, 3.03, 8.82], [-8.6, 4.55, 8.95], [-8.61, 0.02, 11.1], [-6.45, 1.55, 11.04], [-6.46, 3.04, 13.22], [0.0, 4.57, 13.22], [-4.3, 6.09, 15.37], [-6.46, 1.52, 15.37], [-6.46, 3.04, 17.52], [-4.3, 4.57, 17.52], [0.0, 0.0, 19.67], [-6.46, 1.52, 19.67], [-6.46, 3.04, 21.82], [0.0, 4.57, 21.82], [-0.01, 0.02, 23.93], [-6.48, 1.54, 24.01], [-6.44, 3.07, 26.16], [-0.03, 4.54, 26.08], [-0.03, 0.38, 27.8], [-6.43, 1.62, 28.39], [-2.92, 0.44, 41.4], [-1.49, 1.96, 41.49], [-1.48, 1.96, 39.35], [-2.92, 0.43, 39.34], [-2.92, 0.43, 37.28], [-1.48, 1.96, 37.28], [-1.48, 1.96, 35.22], [-2.91, 0.44, 35.23], [-2.91, 0.44, 33.18], [-1.48, 1.97, 33.16], [-1.51, 1.96, 30.99], [-2.91, 0.43, 31.24], [-0.05, 0.44, 41.4], [-7.23, 1.96, 41.49], [-7.22, 1.96, 39.35], [-0.05, 0.43, 39.34], [-0.05, 0.43, 37.28], [-7.22, 1.96, 37.28], [-7.23, 1.96, 35.22], [-0.05, 0.44, 35.23], [-0.05, 0.47, 33.13], [-7.23, 1.97, 33.16], [-7.2, 1.97, 30.99], [-0.05, 0.44, 31.13], [-5.79, 0.44, 41.4], [-4.36, 1.96, 41.49], [-4.35, 1.96, 39.35], [-5.79, 0.43, 39.34], [-5.79, 0.43, 37.28], [-4.35, 1.96, 37.28], [-4.35, 1.96, 35.22], [-5.79, 0.44, 35.23], [-5.79, 0.44, 33.18], [-4.35, 1.96, 33.17], [-4.35, 1.94, 31.12], [-5.79, 0.43, 31.24], [-2.92, 3.48, 41.4], [-1.49, 5.0, 41.49], [-1.48, 5.0, 39.35], [-2.92, 3.48, 39.34], [-2.92, 3.48, 37.28], [-1.48, 5.0, 37.28], [-1.47, 5.0, 35.21], [-2.91, 3.48, 35.24], [-2.91, 3.47, 33.16], [-1.47, 4.99, 33.16], [-1.5, 5.01, 31.14], [-2.93, 3.49, 31.18], [-0.05, 3.48, 41.4], [-7.23, 5.0, 41.49], [-7.22, 5.0, 39.35], [-0.05, 3.48, 39.34], [-0.05, 3.48, 37.28], [-7.22, 5.0, 37.28], [-7.23, 5.0, 35.21], [-0.05, 3.48, 35.24], [-0.05, 3.45, 33.12], [-7.24, 4.99, 33.16], [-7.21, 5.02, 31.14], [-0.05, 3.48, 31.1], [-5.79, 3.48, 41.4], [-4.36, 5.0, 41.49], [-4.35, 5.0, 39.35], [-5.79, 3.48, 39.34], [-5.79, 3.48, 37.28], [-4.35, 5.0, 37.28], [-4.35, 5.0, 35.22], [-5.79, 3.48, 35.24], [-5.79, 3.47, 33.16], [-4.35, 4.99, 33.2], [-4.35, 4.97, 31.14], [-5.78, 3.49, 31.18]], "relaxed_positions_A": [[-4.3, 0.43, 7.24], [-2.15, 1.72, 6.51], [-2.14, 3.03, 8.82], [-4.3, 4.55, 8.95], [-4.3, 0.02, 11.1], [-2.15, 1.55, 11.04], [-2.15, 3.04, 13.22], [-4.3, 4.57, 13.22], [0.0, 6.09, 15.37], [-2.15, 1.52, 15.37], [-2.15, 3.04, 17.52], [0.0, 4.57, 17.52], [-4.3, 0.0, 19.67], [-2.15, 1.52, 19.67], [-2.15, 3.04, 21.82], [-4.3, 4.57, 21.82], [-4.32, 0.05, 23.93], [-2.15, 1.54, 24.0], [-2.23, 3.05, 26.19], [-4.33, 4.61, 26.05], [-4.34, 5.82, 28.38], [-2.25, 1.61, 28.41], [-8.61, 0.43, 7.24], [-6.45, 1.72, 6.51], [-6.45, 3.03, 8.82], [-8.6, 4.55, 8.95], [-8.61, 0.02, 11.1], [-6.45, 1.55, 11.04], [-6.46, 3.04, 13.22], [0.0, 4.57, 13.22], [-4.3, 6.09, 15.37], [-6.46, 1.52, 15.37], [-6.46, 3.04, 17.52], [-4.3, 4.57, 17.52], [0.0, 0.0, 19.67], [-6.46, 1.52, 19.67], [-6.46, 3.04, 21.82], [0.0, 4.57, 21.82], [-0.01, 0.0, 23.95], [-6.48, 1.54, 24.0], [-6.42, 3.05, 26.19], [-0.02, 4.52, 26.1], [-0.03, 0.42, 27.76], [-6.42, 1.61, 28.41], [-2.92, 0.45, 41.45], [-1.49, 1.96, 41.54], [-1.48, 1.96, 39.4], [-2.92, 0.44, 39.39], [-2.92, 0.44, 37.33], [-1.48, 1.96, 37.33], [-1.48, 1.97, 35.25], [-2.91, 0.44, 35.26], [-2.92, 0.45, 33.18], [-1.47, 1.97, 33.17], [-1.51, 1.97, 30.99], [-2.91, 0.43, 31.25], [-0.05, 0.45, 41.45], [-7.23, 1.96, 41.54], [-7.22, 1.96, 39.4], [-0.05, 0.44, 39.39], [-0.05, 0.44, 37.33], [-7.22, 1.96, 37.33], [-7.23, 1.97, 35.25], [-0.05, 0.45, 35.26], [-0.05, 0.49, 33.14], [-7.23, 1.97, 33.17], [-7.19, 1.97, 30.99], [-0.05, 0.43, 31.13], [-5.79, 0.45, 41.45], [-4.36, 1.96, 41.54], [-4.35, 1.96, 39.4], [-5.79, 0.44, 39.39], [-5.79, 0.44, 37.33], [-4.35, 1.96, 37.33], [-4.35, 1.97, 35.25], [-5.79, 0.44, 35.26], [-5.79, 0.45, 33.18], [-4.35, 1.97, 33.18], [-4.35, 1.94, 31.1], [-5.79, 0.43, 31.25], [-2.92, 3.49, 41.45], [-1.49, 5.01, 41.54], [-1.48, 5.01, 39.4], [-2.92, 3.49, 39.39], [-2.92, 3.49, 37.33], [-1.48, 5.01, 37.33], [-1.47, 5.0, 35.24], [-2.91, 3.49, 35.27], [-2.92, 3.47, 33.17], [-1.47, 5.0, 33.17], [-1.49, 5.01, 31.16], [-2.92, 3.49, 31.19], [-0.05, 3.49, 41.45], [-7.23, 5.01, 41.54], [-7.22, 5.01, 39.4], [-0.05, 3.49, 39.39], [-0.05, 3.49, 37.33], [-7.22, 5.01, 37.33], [-7.23, 5.0, 35.24], [-0.05, 3.48, 35.27], [-0.05, 3.45, 33.13], [-7.24, 5.0, 33.17], [-7.21, 5.01, 31.16], [-0.05, 3.49, 31.11], [-5.79, 3.49, 41.45], [-4.36, 5.01, 41.54], [-4.35, 5.01, 39.4], [-5.79, 3.49, 39.39], [-5.79, 3.49, 37.33], [-4.35, 5.01, 37.33], [-4.35, 5.0, 35.25], [-5.79, 3.49, 35.27], [-5.78, 3.47, 33.17], [-4.35, 5.0, 33.22], [-4.35, 4.98, 31.09], [-5.78, 3.49, 31.19]], "largest_force_eV_per_A": 0.025}, "notes_on_the_results": {"warnings": ["r²SCAN all but closes InAs's gap, so its edges are less sure.", "The Fermi level has reached r²SCAN's own conduction band, whose carriers hold it back, so the barriers are less sure. The edges are read just behind the relaxed atoms.", "A negative barrier's size isn't reliable, since the edges were corrected after the charge had settled, and the k-mesh misses the band's extremum. It means that there is little or no barrier, and that the other is about the gap."]}, "run_times": ["structure search with the learned potential PET-MAD and D3 (116 atoms): 166 s on 16 vCPUs (AMD EPYC).", "r²SCAN+rVV10 potentials and edges of a bulk crystal in our DFT code (2 atoms): 4 s on 16 vCPUs (AMD EPYC).", "HSE06 band edges of a bulk crystal in our DFT code (2 atoms): 6 s on 16 vCPUs (AMD EPYC).", "r²SCAN+rVV10 relaxation of a slab in our DFT code, 5 runs (44 to 116 atoms): 39 to 384 s each on 16 vCPUs (AMD EPYC, Intel Xeon).", "r²SCAN+rVV10 single point of a slab in our DFT code, 5 runs (44 to 116 atoms): 27 to 379 s each on 16 vCPUs (AMD EPYC, Intel Xeon)."]}